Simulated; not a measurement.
{"material": "NiZnSb", "structure_type": "space group F-43m", "space_group": "F-43m (216)", "method": "Plane-wave PAW DFT, on a perfect, fully ordered crystal. r²SCAN, PBEsol and RPBE each relaxed it at 0 K within its space group, and searched its primitive cell for a lower electronic or magnetic state. Each keeps its own lattice. The main method is r²SCAN, whose lattice and moments any further method takes, with no such search. Spin–orbit coupling is left out unless it's named. The values are thermal means at 295 K over the interpolated bands' Fermi surface, of both spins. ρλ is the resistivity times the mean free path if every state has the same path, and at equal specularity and reflection a lower one usually means that walls and grain boundaries cost less. Its mean is that of the mean conductivity. The ballistic conductance is per area of the named plane. Sheets are counted in the double-zone scheme where the space group sticks bands together. A separate HSE06 run did search for a lower state, and the doubts give its result. These values have no lab check of their own.", "conventional_cell_by_method": {"r²SCAN": {"a_A": 5.882}, "PBEsol": {"a_A": 5.854}, "RPBE": {"a_A": 6.0163}}, "primitive_cell_in_r²SCAN": {"vectors_A": [[0.0, 2.941, 2.941], [2.941, 0.0, 2.941], [2.941, 2.941, 0.0]], "fractional_sites": [["Ni", 0.0, 0.0, 0.0], ["Zn", 0.25, 0.25, 0.25], ["Sb", 0.75, 0.75, 0.75]]}, "by_method": {"r²SCAN": {"rho_lambda_1e-16_ohm_m2": 9.85, "ballistic_conductance_1e15_S_m2": {"(001)": 0.754, "(110)": 0.742, "(111)": 0.784, "mean over all planes": 0.761}, "area_of_both_spins_per_A2": 31.0, "mean_speed_1e5_m_s": 9.23, "states_per_eV_and_atom": 0.361}, "PBEsol": {"rho_lambda_1e-16_ohm_m2": 9.78, "ballistic_conductance_1e15_S_m2": {"(001)": 0.762, "(110)": 0.75, "(111)": 0.788, "mean over all planes": 0.767}, "area_of_both_spins_per_A2": 31.3, "mean_speed_1e5_m_s": 9.02, "states_per_eV_and_atom": 0.369}, "RPBE": {"rho_lambda_1e-16_ohm_m2": 10.4, "ballistic_conductance_1e15_S_m2": {"(001)": 0.716, "(110)": 0.704, "(111)": 0.735, "mean over all planes": 0.718}, "area_of_both_spins_per_A2": 29.3, "mean_speed_1e5_m_s": 8.32, "states_per_eV_and_atom": 0.422}, "r²SCAN with spin–orbit coupling": {"rho_lambda_1e-16_ohm_m2": 10.0, "ballistic_conductance_1e15_S_m2": {"(001)": 0.739, "(110)": 0.73, "(111)": 0.775, "mean over all planes": 0.749}, "area_of_both_spins_per_A2": 30.5, "mean_speed_1e5_m_s": 9.02, "states_per_eV_and_atom": 0.363}, "LAK": {"rho_lambda_1e-16_ohm_m2": 9.91, "ballistic_conductance_1e15_S_m2": {"(001)": 0.747, "(110)": 0.736, "(111)": 0.783, "mean over all planes": 0.757}, "area_of_both_spins_per_A2": 30.9, "mean_speed_1e5_m_s": 9.22, "states_per_eV_and_atom": 0.359}, "TASK": {"rho_lambda_1e-16_ohm_m2": 9.88, "ballistic_conductance_1e15_S_m2": {"(001)": 0.751, "(110)": 0.739, "(111)": 0.782, "mean over all planes": 0.759}, "area_of_both_spins_per_A2": 30.9, "mean_speed_1e5_m_s": 9.59, "states_per_eV_and_atom": 0.346}, "HSE06": {"rho_lambda_1e-16_ohm_m2": 9.88, "ballistic_conductance_1e15_S_m2": {"(001)": 0.75, "(110)": 0.741, "(111)": 0.783, "mean over all planes": 0.759}, "area_of_both_spins_per_A2": 31.0, "mean_speed_1e5_m_s": 11.2, "states_per_eV_and_atom": 0.296}}, "mean_rho_lambda": {"range_across_methods_as_percent_of_their_mean": 6.6, "over_copper's_in_the_same_functional": {"r²SCAN": 1.5, "PBEsol": 1.5, "RPBE": 1.51, "r²SCAN with spin–orbit coupling": 1.52, "LAK": 1.5, "TASK": 1.5, "HSE06": 1.5}}, "sheets_in_r²SCAN_at_0_K_with_at_least_1_percent_of_the_area": [{"copies": 1, "form": "open", "percent_of_the_area": 52.0, "mean_speed_1e5_m_s": 8.82}, {"copies": 1, "form": "open", "percent_of_the_area": 38.0, "mean_speed_1e5_m_s": 10.0}, {"copies": 1, "form": "closed, around holes", "percent_of_the_area": 9.6, "mean_speed_1e5_m_s": 7.98}], "percent_of_the_projected_states_within_0.1_eV_of_the_Fermi_level_in_r²SCAN": {"Ni s": 2, "Ni p": 7, "Ni d": 35, "Zn s": 3, "Zn p": 6, "Zn d": 1, "Sb s": 3, "Sb p": 42}, "notes_on_the_results": {"doubts": ["In HSE06 the program warned of a possible lower state, with a gap or unpaired spins, though true metals can get that warning too. A search of the primitive cell found none."]}, "run_times": ["r²SCAN relaxation of the crystal, with a search for lower electronic states, in the DFT code (3 atoms): 29 s on 32 vCPUs (Intel Xeon).", "PBEsol relaxation of the crystal, with a search for lower electronic states, in the DFT code (3 atoms): 20 s on 32 vCPUs (Intel Xeon).", "RPBE relaxation of the crystal, with a search for lower electronic states, in the DFT code (3 atoms): 18 s on 32 vCPUs (AMD EPYC).", "r²SCAN Fermi surface, in the DFT code (3 atoms): 10 s on 16 vCPUs (Intel Xeon).", "PBEsol Fermi surface, in the DFT code (3 atoms): 10 s on 16 vCPUs (Intel Xeon).", "RPBE Fermi surface, in the DFT code (3 atoms): 9 s on 16 vCPUs (Intel Xeon).", "r²SCAN with spin–orbit coupling Fermi surface, in the DFT code (3 atoms): 22 s on 16 vCPUs (Intel Xeon).", "LAK Fermi surface, in the DFT code (3 atoms): 13 s on 16 vCPUs (Intel Xeon 6975P-C).", "TASK Fermi surface, in the DFT code (3 atoms): 5 s on 16 vCPUs (AMD EPYC 9R45).", "HSE06 Fermi surface, in the DFT code (3 atoms): 25 s on 16 vCPUs (Intel Xeon 6975P-C).", "HSE06 Fermi surface after a search for lower electronic states, in the DFT code (3 atoms): 128 s on 16 vCPUs (Intel Xeon)."]}